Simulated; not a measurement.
{"title": "Diffusion of Cu through RhSi, as an interstitial", "series": ["Cu in silicides, between the sites", "Guests in RhSi, between the sites"], "method": "Plane-wave PAW DFT in our DFT code, in a neutral periodic cell of the ideal crystal, of fixed size, at 0 K, with no zero-point energy or spin–orbit coupling. The learned potential PET-OMat-S 1.0 proposed starting structures, and gives none of the values. r²SCAN relaxed them with quicker settings: a 2×2×2 k-mesh, a smearing of 0.2 eV, coarser grids, larger cores for a host's late metals, and plane waves that fade out around 390 eV. r²SCAN's energies are single points at those structures, on a 6×6×5 mesh (interpolated from a coarser one) with that cutoff at 450 eV and a search for lower electronic and magnetic states, and are extrapolated from a smearing of 0.1 eV to none. PBEsol, RPBE and optB86b-vdW gave single points on the coarse mesh, with spin only where r²SCAN has moments and with those structures stretched to each one's own lattice, and take r²SCAN's correction for the mesh.", "search": "The potential found 8 forms and tried 37 paths between them. r²SCAN then made 13 relaxations, screened the saddles that could matter by single points, and made 4 climbing-image elastic bands, from bent starts. No saddle's vibrations were calculated. The search lets the guest push out a host atom that stays near, but adds no other defect to the ideal crystal. This is diffusion through the perfect lattice, while in a real film grain boundaries are often much faster.", "definitions": "The migration barrier is the highest saddle of the lowest path found on which the guest can travel without end, over the defect's lowest form. The highest saddle over the guest's own element is the solution energy plus the barrier. The guest comes from face-centred cubic Cu. A relaxation volume is by how much the defect would swell the crystal at a fixed shape (which the bulk modulus also assumes), and directions are on the conventional cell's three axes.", "known_errors": "Interstitials' barriers in compounds haven't been checked against measurements. In tests, a final mesh 1.6 times as dense moved 9 barriers by 0.01 eV on average (0.4% of their size, and 0.03 eV at most), and 21 vacancies' formation energies by 0.03 eV on average (1.4% of their size, and 0.13 eV at most). Cells of twice the size moved 14 barriers by 0.09 eV on average (3.0% of their size, and 0.39 eV at most), and 12 vacancies' formation energies by 0.07 eV on average (2.3% of their size, and 0.29 eV at most). VASP in our DFT code's place moved 7 barriers by 0.01 eV on average (0.3% of their size, and 0.02 eV at most), and 4 vacancies' formation energies by 0.01 eV on average (0.3% of their size, and 0.02 eV at most). The search can miss a lower path or form. Of 53 routes that a test searched again, twice as hard and with other potentials, 4 ended with a saddle or a resting form over 0.1 eV lower, and 2 with one that much higher, by up to 23% of the barrier. ", "host": {"name": "RhSi", "structure": "MnP type", "space_group": "Pnma (62)", "r²SCAN lattice constants, Å": [5.545, 3.092, 6.376], "r²SCAN bulk modulus, GPa": 218, "supercell": "96 sites, at least 11.26 Å from their images", "formation energy, eV per atom": {"r²SCAN": -0.85, "PBEsol": -0.88, "RPBE": -0.79, "optB86b-vdW": -0.78}, "r²SCAN mean Bader charges, e": {"Rh": -0.81, "Si": 0.81}, "r²SCAN chemical potentials, in eV from the pure elements'": {"Rh-rich": {"Rh": 0.0, "Si": -1.69}, "Si-rich": {"Rh": -1.69, "Si": 0.0}}}, "values": {"migration barrier, eV": {"r²SCAN": 1.04, "PBEsol": 1.02, "RPBE": 0.89, "optB86b-vdW": 1.01}, "solution energy, eV": {"r²SCAN": 1.94, "PBEsol": 2.0, "RPBE": 1.94, "optB86b-vdW": 1.91}, "highest saddle over the guest's own element, eV": {"r²SCAN": 2.97, "PBEsol": 3.02, "RPBE": 2.84, "optB86b-vdW": 2.91}, "directions": "That barrier is for travel along [0 1 0] or any equivalent.", "migration barrier within the (1 0 0) plane or any equivalent, eV": {"r²SCAN": 1.55, "PBEsol": 1.6, "RPBE": 1.41, "optB86b-vdW": 1.53}, "migration barrier in all three dimensions, eV": {"r²SCAN": 1.83, "PBEsol": 1.92, "RPBE": 1.64, "optB86b-vdW": 1.82}, "agreement": "r²SCAN, PBEsol, RPBE and optB86b-vdW put the migration barrier from 0.89 to 1.04 eV, a spread of 14% of r²SCAN's value."}, "rates": {"about": "Each is log₁₀ of a rate in s⁻¹, as ν exp(−E/kT) with that functional's energy. ν is 4.2 THz, the frequency in a sine-shaped well of the limiting hop's r²SCAN height, length and mass. That leaves out the entropy and the number of equivalent hops, which can add two or more decades, and an error of 0.1 eV is 0.75 decades at 400 °C.", "one interstitial's passages over the highest saddle": {"100 °C": {"r²SCAN": -1.4, "PBEsol": -1.1, "RPBE": 0.6, "optB86b-vdW": -1.0}, "400 °C": {"r²SCAN": 4.9, "PBEsol": 5.0, "RPBE": 5.9, "optB86b-vdW": 5.1}, "800 °C": {"r²SCAN": 7.8, "PBEsol": 7.8, "RPBE": 8.4, "optB86b-vdW": 7.9}}}, "the lowest form, in r²SCAN": {"form": "The guest lies off the sites, 1.84 Å from the nearest.", "guest's nearest atoms' distances, Å": {"Si": [2.14, 2.14, 2.26, 2.31], "Rh": [2.47, 2.47, 2.5, 2.5, 2.56, 2.72]}, "guest's Bader charge, e": -0.51, "guest's Bader volume, Å³": 10.3, "guest's moment, μB": 0.0, "relaxation volume, Å³": 13.0, "atoms around the guest (x y z from it, Å)": "Si 0.09 1.82 -1.12; Si 0.09 -1.82 -1.12; Si 2.25 0.00 -0.17; Si -0.67 0.00 2.21; Rh 1.13 -1.76 1.31; Rh 1.13 1.76 1.31; Rh -1.69 1.72 0.67; Rh -1.69 -1.72 0.67; Rh -1.68 0.00 -1.94; Rh 1.10 0.00 -2.48; Si -3.38 0.00 -0.23"}, "the highest saddle, in r²SCAN": {"on a hop in which": "an atom of Si moves 1.8 Å and the guest moves 1.75 Å", "guest's nearest atoms' distances, Å": {"Si": [2.19, 2.28, 2.62, 2.81], "Rh": [2.41, 2.43, 2.55, 2.6]}, "guest's Bader charge, e": -0.08, "guest's Bader volume, Å³": 11.4, "guest's moment, μB": 0.0, "relaxation volume, Å³": 14.2, "atoms around the guest (x y z from it, Å)": "Si 0.24 -0.59 2.10; Si -2.06 0.93 -0.35; Rh -1.00 -0.64 -2.10; Rh 1.91 -0.61 -1.37; Rh 1.80 1.11 1.42; Rh -1.02 1.31 2.00; Si 0.06 2.59 0.35; Si -1.91 -2.03 -0.31; Si 0.76 0.91 -2.86; Rh 1.77 -2.24 1.38; Rh -0.96 2.44 -1.89; Rh 1.82 2.42 -1.27; Rh -1.03 -2.44 1.95"}, "path": {"about": "Energies here are r²SCAN's with the quicker settings, over form A, which is the lowest with the final ones. These hops can be repeated without end, and each round advances the guest by 3.09 Å along [0 1 0] on average.", "forms": {"A": {"energy, eV": 0.0, "form": "The guest lies off the sites, 1.84 Å from the nearest."}, "B": {"energy, eV": 0.9, "form": "The guest is on a site of Si, 0.27 Å from its centre. An atom of Si lies off the sites, 2.15 Å from the guest."}}, "hops": [{"from": "A", "to": "B", "in which": "an atom of Si moves 1.8 Å and the guest moves 1.75 Å", "top, eV": 1.04}, {"from": "B", "to": "A", "in which": "an atom of Si moves 1.8 Å and the guest moves 1.75 Å", "top, eV": 1.04}]}, "run_times": ["r²SCAN relaxation of the perfect supercell, in our DFT code (96 atoms): 36 s on 16 vCPUs (AMD EPYC).", "r²SCAN single points at the full cutoff, on the fine mesh with a search for lower electronic states, and on the coarse mesh, in our DFT code, 5 runs (96 to 97 atoms): 28 to 65 s each on one H100.", "single points in PBEsol, RPBE, optB86b-vdW, in our DFT code, 2 runs (96 to 97 atoms): 8 to 20 s each on one H100.", "relaxations of a reference crystal or molecule in each functional, in our DFT code, 8 runs (1 to 8 atoms): 6 to 69 s each on 8 vCPUs (AMD EPYC).", "a search for forms and paths with the learned potential PET-OMat-S 1.0, which only proposes structures (97 atoms): 398 s on 8 vCPUs (AMD EPYC).", "a stretch of the search for the lowest path, which is many r²SCAN relaxations and elastic bands, in our DFT code (97 atoms): 102 s on one H100."]}